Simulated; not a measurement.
{"material": "Fd-3m SrPd₂(111) on Cmc2₁ Si₂N₂O(100)", "family": "metals on semiconductors and insulators", "design": {"substrate": "Si2N2O", "film": "SrPd2", "fit": 1}, "method": "One abrupt interface between two stoichiometric slabs in vacuum, at 0 K, with the film strained to the substrate. Indices are on the axes of each space group's standard setting. Each crystal was relaxed beforehand in r²SCAN+rVV10 in VASP. The learned potential PET-MAD ranked its faces and endings, and with D3 chose the arrangement, and but for magnetic metals and some other magnets set the film's thinning and inner displacements and each slab's far face, which DFT holds as they are. r²SCAN+rVV10 in our DFT code (PAW, 480 eV, dipole correction) relaxed up to 6 Å on each side of the interface, and the same atoms of each slab alone, for up to three pairs of endings. The values are those of the pair with the highest work of separation less the cost of its two cuts, which is the potential's less what the bare slabs gain in DFT. That pair's bare substrate is then looked up in a table, made once beforehand, of the slabs that this library's calculations relaxed for the same cut of that face. The lowest in the same cell and on the same k-mesh is taken, unless one on another mesh, or in a smaller cell that tiles this one, is clearly lower. Any with more paired anions is passed over. The table's slab is run as it stands, in this cell and on this k-mesh, and here it's 0.39 J/m² lower than the search's own. So the work of separation, the substrate's bare levels and the dipole are that slab's. The bare film is the search's own, and may not be its lowest. The field that carries the joined cell's band edges to the interface is still fitted with the search's own slab. Band edges are those of the unstrained bulk crystals in HSE06, plus any spin–orbit shift, lined up by the atoms' potentials in each slab's middle, and followed to the interface along any field there.", "check_against_measurements": {"summary": "The barriers were compared with published measurements on 249 pairs, whatever face was measured and with a pair's two barriers related by its measured gap, and were 0.45 eV off for electrons and 0.53 for holes (root mean square), with the largest misses on wide gaps. Their differences between two substrates under one metal beat predicting none, though for electrons only narrowly without the gaps of over 5 eV, but those between two metals on one substrate didn't: they were 0.44 eV off against 0.38, though 70% of those measured at 0.2 eV or more had the right sign. The works were compared with those of 62 pairs, mostly from liquid drops on ceramics or glass and then raised by 28% (the median by which the solid metals' calculated surface energies exceed their liquids' measured surface tensions), and were 0.76 J/m² too high on average, most of all on nitrides, SiC and diamond, and their differences were worse than predicting none (1.04 against 0.54 J/m²). The dipole is unchecked. Where two metals' barriers were calculated to differ by 0.65 eV or more, the measured difference was typically a third of that, so a ranking of metals is the calculation's, and may not hold in real contacts. The 25 electron barriers that were calculated at 0.6 eV or less, with 1.5 eV or more for holes, were 0.5 eV too low on average. About a fifth of the library was added after this comparison: most of its magnets, ordered alloys and semimetals, every crystal of over 24 atoms, and those with Pr, Nd or a noble gas. Eleven electron barriers with those metals, seven of them Cr's, were then 0.77 eV off, or 0.43 without Cr on BN, which was 2.2 eV too low. Three more were stopped unfinished.", "properties": {"electron barrier": {"bar": "missed, with an error in a change of substrate of 0.63 eV, against a bar of 0.40 and 1.31 for predicting no change", "least_change_taken_as_resolved": "0.65 eV"}, "hole barrier": {"bar": "missed, with an error in a change of substrate of 0.80 eV, against a bar of 0.40 and 1.71 for predicting no change", "least_change_taken_as_resolved": "0.8 eV"}}, "failed": {"a barrier's change between two metals on one substrate": "an error of 0.44 eV, against a bar of 0.40 and 0.38 for predicting no change", "work of separation": "an error in a change of 1.04 J/m², against a bar of 0.45 and 0.54 for predicting no change"}}, "known_limit": "Against measurements of liquid metals on crystals with a gap, this method's works of separation did worse than predicting no change. They are those of ideal, clean faces, and can be many times the measured ones, above all on diamond, SiC and nitrides.", "warnings": ["Nothing tests how far the two crystals would react in time, or whether this interface could be grown. Other faces, endings or oxygen contents can give very different values."], "caution": "Some of these results are doubtful; see the notes after them.", "substrate": {"formula": "Si2N2O", "space_group": "Cmc2_1", "lattice_lengths_A": [8.874, 5.489, 4.849], "face": "(100)", "cells_in_the_ending": 1, "outer_planes_before_relaxing": "O, Si₂ at 1.6 Å, N₂ at 1.9 Å, N₂ at 2.5 Å (the cut goes through a plane of O₂, and leaves it partly filled, with O)", "on_the_relaxed_bare_face": "each element's outermost atom lies at a depth of 0.0 Å for O, 1.2 Å for Si and 1.4 Å for N", "hse06_gap_eV": 6.65, "r2scan_rvv10_gap_without_spin_orbit_coupling_eV": 5.54, "spin_orbit_coupling_included": false, "bare_ionisation_energy_eV": 8.06, "bare_electron_affinity_eV": 1.41}, "film": {"formula": "SrPd2", "space_group": "Fd-3m", "lattice_lengths_A": [7.834, 7.834, 7.834], "face": "(111)", "cells_in_the_ending": 1, "outer_planes_before_relaxing": "Pd, Sr at 0.6 Å, Pd₃ at 2.3 Å", "on_the_relaxed_bare_face": "each element's outermost atom lies at a depth of 0.0 Å for Pd and 0.2 Å for Sr", "note": "The lattice lengths are the unstrained crystal's, and the bare levels the strained film's.", "bare_work_function_eV": 2.88}, "fit": "2 cells of SrPd₂(111) on 2 of Si₂N₂O(100), with [10-1] along [010], in 53.2 Å² and 136 atoms; the film is strained by +1.1% and −0.9% in the plane and +0.1% along its normal", "values": {"electron_barrier_eV": 3.89, "hole_barrier_eV": 2.76, "work_of_separation_J_per_m2": 2.47, "shortest_distance_across_A": 2.4, "interface_dipole_eV": -2.43}, "standard_errors": {}, "definitions": {"electron_barrier_eV": "The substrate's conduction edge less the Fermi level.", "hole_barrier_eV": "The Fermi level less the substrate's valence edge.", "work_of_separation_J_per_m2": "The energy to part the interface into two relaxed slabs, with the film still strained.", "shortest_distance_across_A": "The shortest distance between an atom of the substrate and one of the film.", "interface_dipole_eV": "How far joining raises the film's levels against the substrate's, from where a common vacuum level puts them."}, "search": ["the learned potential PET-MAD, with D3's dispersion, relaxed 32 placings of 2 pairs of endings, and has a work of separation of 2.86 J/m² for this one, against its own bare slabs", "Si₂N₂O ends, before relaxing and in one cell of its face, in O, Si₂ at 1.6 Å, N₂ at 1.9 Å, N₂ at 2.5 Å (the cut goes through a plane of O₂, and leaves it partly filled, with O)", "SrPd₂ ends, before relaxing and in one cell of its face, in Pd, Sr at 0.6 Å, Pd₃ at 2.3 Å"], "other_endings": ["with SrPd₂ ending in Sr, Pd₃ at 1.7 Å, the search's own cells rank 0.70 J/m² behind in the same DFT, and that pair was taken no further"], "bonding": "shortest distance across 2.40 Å (Pd–Si, the film's atom first); contacts within 1.17 times their covalent radii and 0.7 Å of both atoms' shortest: Pd–Si 3.8 per nm² at 2.40–2.41 Å, Sr–O 7.5 per nm² at 2.43–2.65 Å, Sr–N 5.6 per nm² at 2.72–3.09 Å, Sr–Si 1.9 per nm² at 3.15 Å", "structure": {"cell_A": [[0.0, 5.489, 0.0], [-9.698, 0.0, 0.0], [0.0, 0.0, 50.4]], "symbols": "O Si Si N N N N Si Si O O Si Si N N N N Si Si O O Si Si N N N N Si Si O O Si Si N N N N Si Si O O Si Si N N N N Si Si O O Si Si N N N N Si Si O O Si Si N N N N Si Si O O Si Si N N N N Si Si O O Si Si N N N N Si Si O O Si Si N N N N Si Si O Sr Pd Pd Pd Sr Pd Sr Pd Pd Pd Sr Pd Sr Pd Pd Pd Sr Pd Sr Pd Pd Pd Sr Pd Sr Pd Pd Pd Sr Pd Sr Pd Pd Pd Sr Pd", "substrate_atoms": 100, "positions_from_the_learned_potential_A": [[-4.51, 1.61, 7.41], [-9.64, 1.88, 8.88], [-2.45, 3.49, 9.43], [-1.63, 2.06, 9.45], [-4.09, 3.45, 9.47], [-4.1, 0.74, 10.06], [-1.65, 4.84, 9.97], [-2.44, 0.85, 10.37], [-9.67, 4.72, 10.37], [-4.63, 4.32, 11.94], [-2.14, 1.15, 11.94], [-0.0, 4.66, 13.51], [-2.43, 0.83, 13.51], [-1.68, 4.81, 13.87], [-4.1, 0.68, 13.87], [-4.1, 3.43, 14.45], [-1.68, 2.06, 14.45], [-2.43, 3.57, 14.81], [-0.0, 1.91, 14.81], [-4.59, 1.57, 16.38], [-2.17, 3.92, 16.38], [-0.0, 1.91, 17.95], [-2.43, 3.57, 17.95], [-1.68, 2.06, 18.31], [-4.1, 3.43, 18.31], [-4.1, 0.68, 18.88], [-1.68, 4.81, 18.88], [-2.43, 0.83, 19.25], [-0.0, 4.66, 19.25], [-4.59, 4.32, 20.81], [-2.17, 1.17, 20.81], [-0.0, 4.66, 22.38], [-2.43, 0.83, 22.38], [-1.68, 4.81, 22.74], [-4.1, 0.68, 22.74], [-4.1, 3.43, 23.32], [-1.68, 2.06, 23.32], [-2.43, 3.57, 23.68], [-0.0, 1.91, 23.68], [-4.53, 1.61, 25.25], [-2.26, 3.9, 25.28], [-0.03, 1.86, 26.77], [-2.44, 3.52, 26.87], [-1.7, 1.98, 27.1], [-4.1, 3.35, 27.36], [-4.11, 0.62, 27.78], [-1.65, 4.72, 27.84], [-2.39, 0.77, 28.15], [-9.64, 4.57, 28.2], [-2.22, 1.24, 29.67], [-9.36, 1.61, 7.41], [-4.79, 1.88, 8.88], [-7.3, 3.49, 9.43], [-6.48, 2.06, 9.45], [-8.94, 3.45, 9.47], [-8.95, 0.74, 10.06], [-6.49, 4.84, 9.97], [-7.29, 0.85, 10.37], [-4.82, 4.72, 10.37], [-9.47, 4.32, 11.94], [-6.99, 1.15, 11.94], [-4.85, 4.66, 13.51], [-7.27, 0.83, 13.51], [-6.52, 4.81, 13.87], [-8.95, 0.68, 13.87], [-8.95, 3.43, 14.45], [-6.52, 2.06, 14.45], [-7.27, 3.57, 14.81], [-4.85, 1.91, 14.81], [-9.44, 1.57, 16.38], [-7.02, 3.92, 16.38], [-4.85, 1.91, 17.95], [-7.27, 3.57, 17.95], [-6.52, 2.06, 18.31], [-8.95, 3.43, 18.31], [-8.95, 0.68, 18.88], [-6.52, 4.81, 18.88], [-7.27, 0.83, 19.25], [-4.85, 4.66, 19.25], [-9.44, 4.32, 20.81], [-7.02, 1.17, 20.81], [-4.85, 4.66, 22.38], [-7.27, 0.83, 22.38], [-6.52, 4.81, 22.74], [-8.95, 0.68, 22.74], [-8.95, 3.43, 23.32], [-6.52, 2.06, 23.32], [-7.27, 3.57, 23.68], [-4.85, 1.91, 23.68], [-9.42, 1.52, 25.22], [-7.02, 3.93, 25.24], [-4.84, 1.87, 26.81], [-7.28, 3.53, 26.79], [-6.53, 2.01, 27.09], [-8.96, 3.37, 27.14], [-8.99, 0.67, 27.77], [-6.57, 4.78, 27.74], [-7.29, 0.83, 28.13], [-4.92, 4.63, 28.29], [-7.08, 1.31, 29.64], [-6.72, 1.28, 42.99], [-4.28, 5.4, 41.39], [-4.28, 2.64, 41.38], [-6.73, 4.02, 41.38], [-6.71, 1.27, 39.66], [-5.1, 4.02, 39.14], [-3.5, 1.27, 38.57], [-5.93, 2.65, 36.89], [-5.92, 5.39, 36.89], [-3.5, 4.02, 36.89], [-3.45, 1.23, 35.25], [-6.79, 1.29, 34.72], [-5.06, 3.94, 33.86], [-7.48, 5.44, 32.47], [-7.43, 2.71, 32.43], [-5.05, 1.13, 32.72], [-4.57, 1.98, 30.09], [-5.5, 4.68, 30.67], [-1.87, 4.02, 42.99], [-9.13, 2.66, 41.39], [-9.13, 5.38, 41.38], [-1.88, 1.27, 41.38], [-1.86, 4.02, 39.66], [-0.26, 1.27, 39.14], [-8.35, 4.02, 38.57], [-1.08, 5.39, 36.89], [-1.08, 2.65, 36.89], [-8.35, 1.27, 36.89], [-8.33, 4.02, 35.14], [-1.85, 4.04, 34.62], [-0.28, 1.25, 33.92], [-2.6, 2.49, 32.54], [-2.76, 5.22, 32.24], [-0.24, 4.06, 32.37], [-9.58, 1.51, 30.38], [-8.34, 4.23, 30.17]], "relaxed_positions_A": [[-4.51, 1.61, 7.41], [-9.64, 1.88, 8.88], [-2.45, 3.49, 9.43], [-1.63, 2.06, 9.45], [-4.09, 3.45, 9.47], [-4.1, 0.74, 10.06], [-1.65, 4.84, 9.97], [-2.44, 0.85, 10.37], [-9.67, 4.72, 10.37], [-4.63, 4.32, 11.94], [-2.14, 1.15, 11.94], [-0.0, 4.66, 13.51], [-2.43, 0.83, 13.51], [-1.68, 4.81, 13.87], [-4.1, 0.68, 13.87], [-4.1, 3.43, 14.45], [-1.68, 2.06, 14.45], [-2.43, 3.57, 14.81], [-0.0, 1.91, 14.81], [-4.59, 1.57, 16.38], [-2.17, 3.92, 16.38], [-0.0, 1.91, 17.95], [-2.43, 3.57, 17.95], [-1.68, 2.06, 18.31], [-4.1, 3.43, 18.31], [-4.1, 0.68, 18.88], [-1.68, 4.81, 18.88], [-2.43, 0.83, 19.25], [-0.0, 4.66, 19.25], [-4.59, 4.32, 20.81], [-2.17, 1.17, 20.81], [-0.0, 4.66, 22.38], [-2.43, 0.83, 22.38], [-1.68, 4.81, 22.74], [-4.1, 0.68, 22.74], [-4.1, 3.43, 23.32], [-1.68, 2.06, 23.32], [-2.43, 3.57, 23.68], [-0.0, 1.91, 23.68], [-4.54, 1.6, 25.25], [-2.26, 3.92, 25.28], [-0.04, 1.88, 26.77], [-2.46, 3.54, 26.86], [-1.72, 1.99, 27.08], [-4.12, 3.37, 27.36], [-4.13, 0.64, 27.78], [-1.67, 4.73, 27.83], [-2.41, 0.78, 28.14], [-9.66, 4.58, 28.22], [-2.2, 1.27, 29.64], [-9.36, 1.61, 7.41], [-4.79, 1.88, 8.88], [-7.3, 3.49, 9.43], [-6.48, 2.06, 9.45], [-8.94, 3.45, 9.47], [-8.95, 0.74, 10.06], [-6.49, 4.84, 9.97], [-7.29, 0.85, 10.37], [-4.82, 4.72, 10.37], [-9.47, 4.32, 11.94], [-6.99, 1.15, 11.94], [-4.85, 4.66, 13.51], [-7.27, 0.83, 13.51], [-6.52, 4.81, 13.87], [-8.95, 0.68, 13.87], [-8.95, 3.43, 14.45], [-6.52, 2.06, 14.45], [-7.27, 3.57, 14.81], [-4.85, 1.91, 14.81], [-9.44, 1.57, 16.38], [-7.02, 3.92, 16.38], [-4.85, 1.91, 17.95], [-7.27, 3.57, 17.95], [-6.52, 2.06, 18.31], [-8.95, 3.43, 18.31], [-8.95, 0.68, 18.88], [-6.52, 4.81, 18.88], [-7.27, 0.83, 19.25], [-4.85, 4.66, 19.25], [-9.44, 4.32, 20.81], [-7.02, 1.17, 20.81], [-4.85, 4.66, 22.38], [-7.27, 0.83, 22.38], [-6.52, 4.81, 22.74], [-8.95, 0.68, 22.74], [-8.95, 3.43, 23.32], [-6.52, 2.06, 23.32], [-7.27, 3.57, 23.68], [-4.85, 1.91, 23.68], [-9.41, 1.52, 25.23], [-7.02, 3.95, 25.24], [-4.86, 1.88, 26.81], [-7.29, 3.55, 26.79], [-6.55, 2.03, 27.09], [-8.98, 3.39, 27.13], [-9.02, 0.68, 27.79], [-6.59, 4.8, 27.75], [-7.31, 0.86, 28.13], [-4.94, 4.64, 28.32], [-7.08, 1.34, 29.64], [-6.64, 1.22, 43.04], [-4.2, 5.34, 41.43], [-4.2, 2.57, 41.43], [-6.64, 3.96, 41.42], [-6.62, 1.21, 39.7], [-5.02, 3.96, 39.18], [-3.41, 1.21, 38.62], [-5.84, 2.59, 36.93], [-5.84, 5.33, 36.93], [-3.41, 3.96, 36.93], [-3.41, 1.16, 35.25], [-6.71, 1.23, 34.76], [-5.02, 3.87, 33.88], [-7.5, 5.4, 32.5], [-7.4, 2.65, 32.45], [-5.04, 1.06, 32.71], [-4.55, 2.0, 30.1], [-5.52, 4.7, 30.66], [-1.79, 3.96, 43.04], [-9.04, 2.6, 41.43], [-9.04, 5.32, 41.43], [-1.79, 1.21, 41.42], [-1.77, 3.96, 39.7], [-0.17, 1.21, 39.18], [-8.26, 3.96, 38.62], [-0.99, 5.33, 36.93], [-0.99, 2.59, 36.93], [-8.26, 1.21, 36.93], [-8.25, 3.96, 35.16], [-1.77, 3.98, 34.68], [-0.21, 1.21, 33.99], [-2.58, 2.42, 32.58], [-2.72, 5.15, 32.35], [-0.24, 4.02, 32.35], [-9.61, 1.49, 30.41], [-8.33, 4.18, 30.17]], "largest_force_eV_per_A": 0.017}, "notes_on_the_results": {"warnings": ["Alone, the slab of Si₂N₂O has states deep in its gap, as a face that isn't fully reconstructed does. Its bare levels, the dipole and the work may therefore be far from a real surface's, and so may the line-up where the crystals hardly bond.", "The joined cell has rearranged, moving an atom of Pd in SrPd₂ by 3.0 Å, and another search could end elsewhere.", "Alone, the slab of Si₂N₂O has rearranged, moving an atom of O by 1.6 Å. Its bare levels are that slab's, and the work is measured against it.", "The method joins the film to the table's slab again only where under 0.5 J/m² of work is left, so this joined cell is the search's own, and may not be the lowest. A lower one would have a higher work, and could have another line-up and dipole.", "The comparison with measurements had each search's own bare slabs and joined cell, so it doesn't test a work that is found this way."]}, "run_times": ["structure search with the learned potential PET-MAD and D3 (136 atoms): 449 s on 16 vCPUs (AMD EPYC).", "r²SCAN+rVV10 potentials and edges of a bulk crystal in our DFT code (10 atoms): 12 s on 16 vCPUs (AMD EPYC).", "HSE06 band edges of a bulk crystal in our DFT code (10 atoms): 7 s on 16 vCPUs (AMD EPYC).", "r²SCAN+rVV10 relaxation of a slab in our DFT code, 3 runs (100 to 136 atoms): 163 to 830 s each on 16 vCPUs (AMD EPYC, Intel Xeon).", "r²SCAN+rVV10 single point of a slab in our DFT code, 3 runs (100 to 136 atoms): 94 to 755 s each on 16 vCPUs (Intel Xeon).", "r²SCAN+rVV10 relaxation of a slab in our DFT code, 2 runs (36 atoms): 115 to 144 s each on 16 vCPUs (AMD EPYC, Intel Xeon).", "r²SCAN+rVV10 single point of a slab in our DFT code, 2 runs (36 atoms): 166 to 248 s each on 16 vCPUs (Intel Xeon).", "r²SCAN+rVV10 single point of the table's slab in our DFT code (100 atoms): 106 s on 16 vCPUs (Intel Xeon).", "HSE06 band edges of Si₂N₂O, at listed points and over the zone, in our DFT code (10 atoms): 11 s on 16 vCPUs (AMD EPYC)."]}